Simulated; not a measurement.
{"formula": "Zr2Rh3Cd", "space_group": "P-3m1", "property": "plasma frequency and Fermi velocity", "method": {"name": "r²SCAN", "program": "The DFT code and BoltzTraP2 26.3.1", "known_error": "In our tests on 28 metals, its plasma frequencies missed the measured ones by 13% in the median and were mostly too high, most of all in the magnets Fe and FeSn, at 1.7 and 2.6 times the measured."}, "notes": ["BoltzTraP2 interpolated the bands from 1675 irreducible k-points. The sums over the Fermi surface are at 300 K, without spin–orbit coupling. The plasma frequency is Drude's, unscreened. All electrons are taken to have one mean free path λ, which isn't calculated. Correlations that make electrons heavier are left out."], "values": {"plasma_frequency_eV": 4.16, "rms_fermi_velocity_1e5_m_per_s": 3.87, "resistivity_times_mean_free_path_1e-16_ohm_m2": 12.1, "lowest_plasma_frequency_eV": 3.69, "highest_plasma_frequency_eV": 4.38, "resistivity_times_mean_free_path_along_best_axis_1e-16_ohm_m2": 11.2, "resistivity_times_mean_free_path_along_worst_axis_1e-16_ohm_m2": 14.6}, "structure": {"cell": {"a": 4.589, "c": 5.612}, "sites": [["Zr", "2d", "1/3", "2/3", 0.1879], ["Rh", "1a", 0, 0, 0], ["Rh", "2d", "1/3", "2/3", 0.7029], ["Cd", "1b", 0, 0, 0.5]], "relaxed_in": "r²SCAN", "starting_structure": "a guess, made by putting other elements into another crystal's structure, and relaxing or resizing it with learned potentials"}, "ground_state": {"method": "r²SCAN", "program": "dft", "energy_above_hull_meV_per_atom": 0, "magnetic_order": "none"}, "notes_on_the_results": {"notes": ["The plasma frequency is 4.38 eV in the ab plane and 3.69 along c, with a root mean square of 4.16. On their own k-mesh, these sums have 0.75 states per eV and atom at the Fermi level.", "The resistivity times λ is 11.2 × 10⁻¹⁶ Ω m² in the ab plane and 14.6 along c, with a harmonic mean of 12.1."]}, "run_times": {"this_property": ["r²SCAN single point with band energies, 5 runs (6 atoms, 525 k-points): from 19 s (bands at 102 k-points) to 41 s (bands at 320 k-points) on 4 vCPUs (Intel Xeon), summing to 2.3 min.", "r²SCAN single point with band energies, 2 runs (6 atoms, 525 k-points): 13 s (bands at 606 k-points) and 19 s (bands at 1,675 k-points) on 16 vCPUs (Intel Xeon).", "BoltzTraP2, band interpolation and Boltzmann transport, 4 runs (6 atoms, 4 bands): from 3 s (102 irreducible k-points) to 18 s (1,675 irreducible k-points) on 4 vCPUs (AMD EPYC), summing to 28 s.", "Together these used 20 vCPU-minutes."]}}